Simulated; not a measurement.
{"film": "amorphous In–Ga oxide (In:Ga = 1:5)", "defect": "a doubly ionised oxygen vacancy", "series": "Oxygen vacancies in whole cells of amorphous In–Ga–Zn oxides, from film to film", "method": "Plane-wave PAW DFT in our DFT code, at the one k-point (¼, ¼, ¼) and at the film's own fixed lattice. r²SCAN found the structures, with the middle of a smooth cutoff at 330 eV in the searches and then at 540 eV. HSE06, DD-PBE0 and HISS are single points at those structures, at 510 eV. DD-PBE0 has 1/ε∞ = 0.298 of exact exchange, by the film's calculated ε∞, and HISS is a double range-separated hybrid. An even number of electrons was relaxed without spin, and then tested for a lower magnetic state in r²SCAN, but not in the hybrids. \"HSE06, relaxed\" has each structure converged again in HSE06. The search alone was at the k-point (½, ½, ½). A site is named by the metals about its O in the perfect film. A vacancy's site is the O's place that is left over when all O are matched to those by the least movement. The vacancy was relaxed at every O, and again with each near O halfway into it. Further starts came from a learned potential, which relaxed nine hard shakes at every O, and annealed the 16 lowest sites for 16 ps at up to 900 K. The neutral vacancy was relaxed at every O and about the lowest ionised forms, with metals drawn together, but had no anneal of its own, which may raise the level. A neutral form counts only if it keeps its electrons, though one that gives them to the conduction band may lie lower. A minimum or a hop wasn't kept if its atoms that move over 0.5 Å (16 or more, for a neutral form) form a chain across the cell, and so join their own images. A glass can relax for good when it's disturbed. So at low or limiting minima the defect was undone and the film relaxed, and any gain of over 0.05 eV was added back there, and at each minimum that is nearer to that film than to the first. That test can miss a gain, so a low site may still owe some of its depth to one. It can also find a gain that a form hadn't taken, which puts that form too high. A vacancy's O was put back in its own place and in other holes, 24 of them for the lowest sites. Hops between those minima were then tried in rounds, the likeliest to carry the flow first, by nudged elastic bands, and each saddle was converged and relaxed down both sides. It gets the lesser of their gains, and lies no lower than either. A converged elastic band also joins its own ends, at its top, and a low one that failed to was run longer, with twice the images. A band can step over a narrow saddle or a gain, or pass through a minimum or a hop that spans the cell, and so may join its ends too low. A minimum's chain across the cell was counted from the first film. But once the search had ended, up to two refused minima of charge +2 were tested further, if they lay over 0.05 eV under the lowest and had no chain as counted from a film that had relaxed for good. Each was kept if it stayed that low after more tests for a gain, and also after allowing for its change against plain vacancies in a cell four times as large. A gain that those tests found was also added back at any kept minimum that is nearer to its film than to every earlier one. The long-range barrier is the top of the lowest way that was found from a site to its own periodic image, over the cell's lowest site, without the zero-point energy. The diffusivity D is that of one defect in equilibrium on the whole periodic network, as the mean of three axes. The search aims at the lowest way in any direction, so D is often that of one channel, which repeats from cell to cell. Rates are from harmonic transition-state theory with quantum modes and no thermal expansion, times Skodje and Truhlar's tunnelling factor for a parabolic barrier. A prefactor is one saddle's rate divided by exp(−barrier/kT), so it includes the zero-point energy, which the barrier leaves out. Every method's rate has r²SCAN's prefactor, in which any other mode within 15 cm⁻¹ of zero counts as 15. The modes are the whole cell's, at the search's settings. A site's share of the time includes its vibrations' free energy, and a rate from the lowest site counts only for that site's share. Only the sites and saddles that matter most were converged at 540 eV, and have their own hybrids and modes. The rest keep the search's energies, moved as those moved on average, though a hybrid can reorder them by a few tenths of an eV. A linear fit of ours, of the hybrids' energies to interatomic distances, then picked any further minima of charge +2 that a hybrid might put under the lowest, and up to three of those were converged too. One was passed over if it lay in another relaxed film, or if its own or a neighbour's undoing showed a gain in r²SCAN, or by that fit one of over half its depth in a hybrid. No value is the fit's. It also picked saddles to converge, where their assumed heights made a hybrid's way across seem too low or too high. A step's free energy is never taken as lower than that of either end. Where unconverged minima more than halved D in that way, the weightiest were converged too. A missed hop would make D too low, and a missed deeper site too high. A real film also has rarer and deeper sites than one cell, and other defects that trap, so fewer defects should move more slowly there. A formation energy has the Fermi level at the same method's conduction edge, with the atoms at rest, counts O from ½O₂ and H from ½H₂, and has Kumagai and Oba's correction for a charge's images, as the mean over the cell's converged structures at that charge. The level is the Fermi level at which the lowest forms that were found at the two charges tie, wherever they lie in the cell. It's counted from that edge, so one in the gap is negative. D is the vacancy's, as the net flow of O that it carries, and not a tracer's. D at the edge is for the Fermi level at the conduction edge, if the ionised vacancy freely becomes the cell's lowest neutral one, which is assumed not to move. That one's hops would raise it, and a lower neutral form would lower it. It leaves out the charge +1, and the change in vibrations between those two. In, Ga and Zn count as bonded to O within 2.65, 2.35 and 2.5 Å, and to H within 2.45, 2.2 and 2.25. A bond to O is broken or made if it passes that by 0.15 Å on both sides.", "film's_making": "The film is modelled by 8 cubic, periodic and stoichiometric cells of 180 atoms, with no surface and no hydrogen of their own. A learned potential cooled each from a melt, at 10 K/ps from 1,900 to 700 K, at no pressure. r²SCAN relaxed the cells to zero pressure, though a cube keeps a shear stress of about 1 GPa, and aged them: it put a vacancy (neutral, and +2) or a proton at each O, or a hydride beside each metal atom, relaxed, undid that and relaxed again, and kept any form that was over 0.04 eV lower with no O–O or metal–metal bond. A wider search can still find lower ones. A sputtered or ALD film isn't made so, and its structure may differ.", "known_errors": "An ionised vacancy's change fills much of so small a cell, so one cell's figures are rough. In six cells of different compositions, r²SCAN's search went on with more starts at every O, about 65% more hops and a longer anneal at 1,000 K. That found a lower way across in three, by 0.10 to 0.32 eV, and moved the barrier by 0.13 eV (root mean square; 9%) and D at 300 °C by 0.9 of a decade. In 12 cells the lowest site and the two weightiest saddles were converged again in a cell eight times as large, in r²SCAN at the lower cutoff and with no new search. The heights of 19 saddles moved by 0.27 eV (root mean square; 19% of the mean barrier), and by up to 0.8, while 5 didn't converge. None of those cells was of lowered density. A minimum that is nearer to several relaxed films than to the first takes the greatest of their gains, which may be too much. At the search's own sites every method takes r²SCAN's gain, which the lowest has in about a third of the cells. Some of a site's depth in a hybrid may be a gain of the film's that r²SCAN lacks. The remaining tests were of single hops in such films. At the full cutoff and with opposite finite differences, 12 hops' r²SCAN prefactors moved by 0.08 of a decade (root mean square; 20%), but the harmonic approximation itself wasn't tested. At the same structures, 31 r²SCAN barriers differed in VASP by 0.05 eV (root mean square; 6%). Against the RPA at the same structures, 36 barriers of defects with H were on average 12% lower in r²SCAN, and 7 to 8% in HSE06 and DD-PBE0, while HISS's scattered by 12%. For 24 of bare vacancies, the root mean square difference was 5% in HSE06 and DD-PBE0, 10% in r²SCAN and 14% in HISS.", "lab_check": "We found no measured barrier or rate that is known to be this defect's, so these values are unchecked. Models of films' anneals and transistors' drift that were built on like calculations have missed their tests against measurements.", "cell": {"name": "cell 2", "atoms": "In12 Ga60 O108", "side_Å": 12.98, "film's_density_g/cm³": 5.5, "defects_per_cm³": "5e+20"}, "search": "855 relaxations and 630 tried hops gave 603 minima and 361 saddles that were kept. Of those, 6 sites and 8 tops were converged at 540 eV and kept, which in r²SCAN at 300 °C have 99% of the defect's time and 96% of the resistance. The main ones are given.", "lowest_sites": [{"site": "O 87 (Ga3)", "film's_change": {"furthest_move": "Ga by 1.29 Å", "move_over_0.5_Å": "5 Ga and 5 O", "bonds_broken": "6 Ga–O", "bonds_made": "7 Ga–O"}, "over_the_lowest_eV": {"r²SCAN": 0.0, "HSE06": 0.0, "DD-PBE0": 0.07, "HISS": 0.31, "HSE06, relaxed": 0.01}, "share_of_the_defect's_time_in_r²SCAN": {"100 °C": "99%", "400 °C": "92%"}}, {"site": "O 87 (Ga3)", "film's_change": {"furthest_move": "Ga by 1.40 Å", "move_over_0.5_Å": "5 Ga and 7 O", "bonds_broken": "1 In–O and 6 Ga–O", "bonds_made": "8 Ga–O"}, "over_the_lowest_eV": {"r²SCAN": 0.08, "HSE06": 0.01, "DD-PBE0": 0.05, "HISS": 0.22, "HSE06, relaxed": 0.0}, "share_of_the_defect's_time_in_r²SCAN": {"100 °C": "1%", "400 °C": "4%"}}, {"site": "O 160 (Ga3)", "film's_change": {"furthest_move": "O by 1.80 Å", "move_over_0.5_Å": "6 O and 6 Ga", "bonds_broken": "6 Ga–O", "bonds_made": "1 In–O and 7 Ga–O"}, "over_the_lowest_eV": {"r²SCAN": 0.24, "HSE06": 0.02, "DD-PBE0": 0.0, "HISS": 0.0, "HSE06, relaxed": 0.03}, "share_of_the_defect's_time_in_r²SCAN": {"100 °C": "0%", "400 °C": "0%"}}], "lowest_way_across_in_r²SCAN": {"steps": 16, "sites": "O 96 (Ga3), O 163 (InGa3), O 115 (InGa3), O 134 (InGa2), O 77 (Ga3), O 105 (Ga3), O 75 (Ga3), O 96 (Ga3)"}, "limiting_steps": [{"step": "O moves into the vacancy", "top": "a saddle", "sites": ["InGa2", "In2Ga"], "O_moves_Å": 2.5, "film's_change": {"furthest_move": "O by 2.50 Å", "move_over_0.5_Å": "3 O and 1 Ga", "bonds_broken": "1 In–O", "bonds_made": "2 In–O and 2 Ga–O"}, "moving_O's_metals": "Ga at 1.76 Å (4 O), Ga at 1.86 Å (5 O)", "atoms_within_3.5_Å_of_the_moving_O_xyz": "O 0.00 0.00 0.00; Ga 0.11 -0.69 1.62; Ga 0.71 -0.36 -1.68; O 1.61 1.45 -1.36; O 0.66 1.23 2.15; O -0.76 0.63 -2.51; In 2.07 1.63 0.62; O 0.90 -2.29 -1.45; O 0.75 -2.40 1.50; In -1.06 2.60 1.40; O -2.18 1.00 2.05; Ga -0.22 2.36 -2.13; O -0.50 3.25 -0.49; O -2.88 -1.16 -1.20; In -3.38 -0.23 0.60", "imaginary_wavenumber_cm⁻¹": 110, "over_the_lowest_site_eV": {"r²SCAN": 1.71, "HSE06": 1.6, "DD-PBE0": 1.65, "HISS": 1.87, "HSE06, relaxed": 1.6}, "prefactor_from_r²SCAN's_lowest_site_THz": {"100 °C": 0.9, "200 °C": 1.0, "300 °C": 1.1, "400 °C": 1.2}, "share_of_the_network's_resistance_in_r²SCAN": {"100 °C": "26%", "400 °C": "44%"}}, {"step": "the film rearranges about the defect", "top": "a saddle", "sites": ["Ga3"], "O_moves_Å": 1.24, "film's_change": {"furthest_move": "O by 1.24 Å", "move_over_0.5_Å": "3 O", "bonds_broken": "1 Ga–O", "bonds_made": "2 Ga–O"}, "moving_O's_metals": "Ga at 1.85 Å (4 O), Ga at 1.89 Å (5 O)", "atoms_within_3.5_Å_of_the_moving_O_xyz": "O 0.00 0.00 0.00; Ga -0.09 -1.85 -0.06; Ga -1.11 1.53 -0.09; Ga 1.15 -0.29 2.18; Ga 0.41 0.57 -2.52; O 1.20 -1.98 1.27; O -2.56 0.53 0.53; O -1.17 1.39 -2.01; O 2.26 0.89 1.20; Ga -2.19 -0.86 1.74; O 0.21 2.96 0.23; O -1.73 -2.32 0.71; O 1.73 1.64 -1.84; O 0.22 -2.48 -1.73; O -0.77 -0.54 2.95", "imaginary_wavenumber_cm⁻¹": 173, "over_the_lowest_site_eV": {"r²SCAN": 1.59, "HSE06": 1.45, "DD-PBE0": 1.44, "HISS": 1.55, "HSE06, relaxed": 1.46}, "prefactor_from_r²SCAN's_lowest_site_THz": {"100 °C": 0.032, "200 °C": 0.043, "300 °C": 0.051, "400 °C": 0.056}, "share_of_the_network's_resistance_in_r²SCAN": {"100 °C": "35%", "400 °C": "12%"}, "sets_the_barrier_in": ["r²SCAN", "HSE06", "DD-PBE0", "HISS", "HSE06, relaxed"]}, {"step": "the film rearranges about the defect", "top": "a saddle", "sites": ["Ga3"], "O_moves_Å": 0.53, "film's_change": {"furthest_move": "Ga by 1.09 Å", "move_over_0.5_Å": "1 Ga and 1 O", "bonds_broken": "1 Ga–O", "bonds_made": "2 Ga–O"}, "moving_O's_metals": "Ga at 1.83 Å (4 O), Ga at 1.97 Å (5 O)", "atoms_within_3.5_Å_of_the_moving_O_xyz": "O 0.00 0.00 0.00; Ga -0.28 -0.03 1.81; Ga 0.23 1.84 -0.67; Ga 1.92 -0.68 -1.38; Ga -0.60 -2.34 -0.98; O 1.89 1.11 -1.53; O 0.69 -1.85 -2.09; O -0.45 1.73 2.54; O -1.28 2.87 -0.06; O 1.05 -0.30 3.04; O -1.91 -0.59 2.53; O 2.82 -1.58 -0.05; O 1.41 3.08 0.10; O -2.24 -2.01 -1.61; O -0.07 2.37 -2.54", "imaginary_wavenumber_cm⁻¹": 100, "over_the_lowest_site_eV": {"r²SCAN": 1.62, "HSE06": 1.49, "DD-PBE0": 1.5, "HISS": 1.65, "HSE06, relaxed": 1.5}, "prefactor_from_r²SCAN's_lowest_site_THz": {"100 °C": 0.047, "200 °C": 0.061, "300 °C": 0.07, "400 °C": 0.076}, "share_of_the_network's_resistance_in_r²SCAN": {"100 °C": "22%", "400 °C": "14%"}}], "long-range_barrier_eV": {"r²SCAN": 1.59, "HSE06": 1.45, "DD-PBE0": 1.44, "HISS": 1.55, "HSE06, relaxed": 1.46}, "its_range_across_methods": {"eV": 0.15, "percent_of_their_mean": 10}, "that_barrier_plus_the_lowest_site's_formation_energy_eV": {"r²SCAN": 4.25, "HSE06": 4.46, "DD-PBE0": 5.45, "HISS": 5.35, "HSE06, relaxed": 4.51}, "plainly_relaxed_vacancies_over_the_lowest_site_in_r²SCAN_eV": {"least": 0.36, "median": 1.96}, "level_(+2/0)_between_the_lowest_forms,_from_the_conduction_edge_eV": {"r²SCAN": 0.2, "HSE06": -0.1, "DD-PBE0": -0.55, "HISS": -0.29, "HSE06, relaxed": -0.12}, "diffusivity": {"100 °C": {"log10_of_D_in_cm²/s": {"HSE06": -22.8, "DD-PBE0": -22.1, "HISS": -23.1, "HSE06, relaxed": -22.8}, "range_in_decades": 2.4, "log10_of_D_at_the_edge": {"HSE06": -25.3, "DD-PBE0": -36.7, "HISS": -31.0, "HSE06, relaxed": -25.2}}, "200 °C": {"log10_of_D_in_cm²/s": {"r²SCAN": -19.7, "HSE06": -18.4, "DD-PBE0": -17.9, "HISS": -18.7, "HSE06, relaxed": -18.4}, "range_in_decades": 1.8, "log10_of_D_at_the_edge": {"r²SCAN": -19.7, "HSE06": -20.4, "DD-PBE0": -29.3, "HISS": -24.9, "HSE06, relaxed": -20.1}}, "300 °C": {"log10_of_D_in_cm²/s": {"r²SCAN": -16.6, "HSE06": -15.6, "DD-PBE0": -15.2, "HISS": -15.8, "HSE06, relaxed": -15.6}, "range_in_decades": 1.3, "log10_of_D_at_the_edge": {"r²SCAN": -16.6}}, "400 °C": {"log10_of_D_in_cm²/s": {"r²SCAN": -14.4, "HSE06": -13.6, "DD-PBE0": -13.3, "HISS": -13.8, "HSE06, relaxed": -13.6}, "range_in_decades": 1.0, "log10_of_D_at_the_edge": {"r²SCAN": -14.4, "HSE06": -14.9, "DD-PBE0": -21.1, "HISS": -18.1, "HSE06, relaxed": -14.5}}}, "Arrhenius_fit_of_D": {"activation_energy_eV": {"r²SCAN": 1.68, "HSE06": 1.53, "DD-PBE0": 1.45, "HISS": 1.56, "HSE06, relaxed": 1.53}, "log10_of_D0_in_cm²/s": {"r²SCAN": -1.8, "HSE06": -2.1, "DD-PBE0": -2.4, "HISS": -2.1, "HSE06, relaxed": -2.1}}, "notes": ["The defect was undone at 75 minima of charge +2, and the film gained under 0.05 eV at each."], "run_times": ["rough r²SCAN relaxations of a search, in our DFT code, 239 runs (180 atoms): 55 to 2,004 s each on 4 vCPUs (AMD EPYC, Intel Xeon).", "rough r²SCAN searches for saddles, from guesses or nudged elastic bands, with their descents, in our DFT code, 570 runs (179 atoms): 103 to 5,349 s each on 4 vCPUs (AMD EPYC, Intel Xeon).", "rough r²SCAN relaxations of a search, in our DFT code, 13 runs (180 atoms): 72 to 568 s each on 8 vCPUs (AMD EPYC, Intel Xeon).", "r²SCAN relaxation and single point, in our DFT code, 6 runs (179 atoms): 179 to 414 s each on 8 vCPUs (AMD EPYC, Intel Xeon).", "single points in HSE06, DD-PBE0, HISS, with the search for lower states, in our DFT code, 13 runs (179 atoms): 39 to 87 s each on one H100.", "HSE06 relaxation and single point, in our DFT code, 6 runs (179 atoms): 21 to 32 s each on one H100.", "the whole cell's rough r²SCAN force constants, by finite differences, in our DFT code, 13 runs (179 atoms): 135 to 273 s each on one H100.", "r²SCAN saddle search and single point, in our DFT code, 8 runs (179 atoms): 424 to 1,207 s each on 8 vCPUs (Intel Xeon).", "HSE06 saddle search and single point, in our DFT code, 7 runs (179 atoms): 30 to 42 s each on one H100.", "single points in HSE06, DD-PBE0, HISS, with the search for lower states, in our DFT code (179 atoms): 768 s on 16 vCPUs (AMD EPYC).", "HSE06 saddle search and single point, in our DFT code (179 atoms): 710 s on 16 vCPUs (AMD EPYC).", "the whole cell's rough r²SCAN force constants, by finite differences, in our DFT code (179 atoms): 10,198 s on 4 vCPUs (AMD EPYC).", "the molecule O₂ in each method, in our DFT code (2 atoms): 52 s on one H200."]}